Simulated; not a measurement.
{"formula": "La2CuAs3O", "space_group": "Pnma", "property": "plasma frequency and Fermi velocity", "method": {"name": "r²SCAN", "program": "The DFT code and BoltzTraP2 26.3.1", "known_error": "In our tests on 28 metals, its plasma frequencies missed the measured ones by 13% in the median and were mostly too high, most of all in the magnets Fe and FeSn, at 1.7 and 2.6 times the measured."}, "notes": ["BoltzTraP2 interpolated the bands from 514 irreducible k-points. The sums over the Fermi surface are at 300 K, without spin–orbit coupling. The plasma frequency is Drude's, unscreened. All electrons are taken to have one mean free path λ, which isn't calculated. Correlations that make electrons heavier are left out."], "caution": "Some of these results are doubtful; see the notes after them.", "values": {"plasma_frequency_eV": 2.35, "rms_fermi_velocity_1e5_m_per_s": 6.55, "resistivity_times_mean_free_path_1e-16_ohm_m2": 62.6, "lowest_plasma_frequency_eV": 0.11, "highest_plasma_frequency_eV": 3.44, "resistivity_times_mean_free_path_along_best_axis_1e-16_ohm_m2": 32.3, "resistivity_times_mean_free_path_along_worst_axis_1e-16_ohm_m2": null}, "structure": {"cell": {"a": 35.881, "b": 4.042, "c": 4.114}, "sites": [["La", "4c", 0.0343, 0.25, 0.2492], ["La", "4c", 0.3231, 0.25, 0.174], ["Cu", "4c", 0.25, 0.25, 0.6723], ["As", "4c", 0.106, 0.25, 0.7556], ["As", "4c", 0.2093, 0.25, 0.1722], ["As", "4c", 0.3917, 0.25, 0.6422], ["O", "4c", 0.0002, 0.25, 0.7494]], "relaxed_in": "r²SCAN", "starting_structure": "a guess, made by putting other elements into another crystal's structure, and relaxing or resizing it with learned potentials"}, "ground_state": {"method": "r²SCAN", "program": "dft", "energy_above_hull_meV_per_atom": 0, "magnetic_order": "none"}, "notes_on_the_results": {"notes": ["The plasma frequency is 3.44 eV along b, 2.16 along c and 0.11 along a, with a root mean square of 2.35. On their own k-mesh, these sums have 0.10 states per eV and atom at the Fermi level.", "The resistivity times λ is 32.3 × 10⁻¹⁶ Ω m² along b, 59.1 along c and 19000 along a, with a harmonic mean of 62.6. A product of over 999 isn't given as a value, since it is only rough, and the k-mesh's noise can make it far too low.", "A plasma frequency under 0.2 eV may be mostly the k-mesh's noise."]}, "run_times": {"this_property": ["r²SCAN single point with band energies, 7 runs (28 atoms, 80 k-points): from 48 s (bands at 40 k-points) to 4.1 min (bands at 320 k-points) on 16 vCPUs (Intel Xeon), summing to 18 min.", "BoltzTraP2, band interpolation and Boltzmann transport, 4 runs (28 atoms, 8 bands): from 3 s (216 irreducible k-points) to 4 s (105 irreducible k-points) on 4 vCPUs (AMD EPYC), summing to 14 s.", "Together these used 4.8 vCPU-hours."]}}